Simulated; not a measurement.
{"formula": "LiGdW2O8", "space_group": "P-1", "property": "orbital make-up of the electronic states", "method": {"name": "r²SCAN, with Löwdin's projections of the states", "program": "our DFT code", "known_error": "In our tests on 61 crystals, our DFT code and VASP agreed within 0.05 eV on a centre and 1 point on a share nine times in ten, but another choice of orbitals often changes a share by 10 to 60% of itself, and typically moves a centre by 0.1 eV, or by 0.3 for an early metal's d and 0.7 for a metal's p."}, "notes": ["Our DFT code projects the states on free atoms' orbitals, made orthogonal by Löwdin's method, and our own script averages over energy, so counts and shares are approximate.", "A shell's centre is the mean energy of the middle 80% of its filled states, over all its element's atoms, and its marks are the means around their 10% and 90% points. Its count includes its share of the bonds, so a formally empty shell has one too.", "What a shell has below the lowest energy that is counted, as in the 2s bands of N, O and F, is left out, so its count can be short.", "r²SCAN puts Gd's filled 4f states about 3 eV too high, and its empty ones too low.", "Energies are from the valence-band top, and states are counted down to −12 eV. A shell may have gaps between its marks, so its centre is a mean and needn't be a level. Weight in a distant band can pull a mark far out, and the centre too.", "The shares of the highest filled and the lowest empty state are means over any states that are degenerate with them. Those within 0.3 eV can differ, since a flatter band nearby can outweigh that state.", "The rest of the states lies in shells that aren't named, such as most elements' outer s, or in no orbital, as between the atoms. Most metals' empty p shells aren't projected on, so their neighbours' counts and shares take in part of that weight.", "The d shell of Gd is wide enough to take in part of the neighbours' states, so its weight in the filled states can be too high.", "These states are calculated without spin–orbit coupling, which would split Gd 4f and W 5d.", "The remaining notes are on the crystal's structure and ground state.", "In a wide-gap oxide of Ti, V, Nb, Ta, Mo or W, the gap in r²SCAN is typically 0 to 15% below the measured edge of absorption, by our tests.", "r²SCAN can choose the wrong magnetic order, or give one to a crystal that really has none."], "caution": "The crystal's structure or ground state is in some doubt; see the notes after the results.", "values": {"filled_shells": {"Gd 5d": {"electrons_per_atom": 1.1, "centre_eV": -2.9, "lower_mark_eV": -4.9, "upper_mark_eV": -0.9}, "Gd 4f": {"electrons_per_atom": 7.1, "centre_eV": -2.21, "lower_mark_eV": -2.7, "upper_mark_eV": -1.7}, "W 5d": {"electrons_per_atom": 3.1, "centre_eV": -3.88, "lower_mark_eV": -5.2, "upper_mark_eV": -2.1}, "O 2p": {"electrons_per_atom": 4.8, "centre_eV": -2.13, "lower_mark_eV": -4.6, "upper_mark_eV": -0.4}}, "shares_within_0.3_eV_of_the_valence_band_top_percent": {"O 2p": 96, "W 5d": 1, "Gd 4f": 1, "the rest": 1}, "shares_within_0.3_eV_of_the_conduction_band_bottom_percent": {"W 5d": 64, "O 2p": 25, "Gd 5d": 4, "Gd 4f": 4, "the rest": 3}, "shares_of_the_highest_filled_state_percent": {"O 2p": 97, "Gd 4f": 1, "the rest": 1}, "shares_of_the_lowest_empty_state_percent": {"W 5d": 62, "O 2p": 23, "Gd 4f": 7, "Gd 5d": 4, "the rest": 3}, "other_spins_edge_below_the_valence_band_top_eV": 0.03, "other_spins_edge_above_the_conduction_band_bottom_eV": 0.01, "top_and_bottom_have_opposite_spins": true}, "structure": {"cell": {"a": 7.021, "b": 7.301, "c": 7.374, "alpha": 114.66, "beta": 115.23, "gamma": 91.29}, "sites": [["Li", "2i", 0.2534, 0.1727, 0.5016], ["Gd", "2i", 0.1792, 0.7865, 0.9582], ["W", "2i", 0.2585, 0.7954, 0.5284], ["W", "2i", 0.3534, 0.3962, 0.2067], ["O", "2i", 0.0426, 0.8075, 0.5991], ["O", "2i", 0.1347, 0.4878, 0.3006], ["O", "2i", 0.1793, 0.1379, 0.0608], ["O", "2i", 0.1787, 0.8615, 0.3032], ["O", "2i", 0.2862, 0.4885, 0.0083], ["O", "2i", 0.3849, 0.6725, 0.7647], ["O", "2i", 0.4513, 0.0382, 0.7517], ["O", "2i", 0.4849, 0.3278, 0.5124]], "relaxed_in": "r²SCAN", "starting_structure": "a guess, made by putting other elements into another crystal's structure, and relaxing or resizing it with learned potentials"}, "ground_state": {"method": "r²SCAN", "program": "our DFT code", "energy_above_hull_meV_per_atom": 0, "magnetic_order": "ferromagnetic", "kind_of_order_is_decided_in_this_method": false}, "notes_on_the_results": {"notes": ["The remaining notes are on the crystal's structure and ground state.", "The magnetic order is undecided, since the lowest states are too close to rank with confidence."]}, "run_times": {"this_property": ["Our DFT code, r²SCAN single point with density of states (24 atoms, 80 k-points, 810-point k-mesh for the density of states, spin-polarised): 4.4 min on 16 vCPUs (Intel Xeon)."]}}